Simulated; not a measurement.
{"formula": "Fr2HfS3", "space_group": "Cmcm", "property": "effective masses", "method": {"name": "r²SCAN+rVV10 without spin–orbit coupling or phonons, as the bare bands' conductivity masses, averaged over each edge's carriers at 300 K", "program": "The DFT code and BoltzTraP2 26.3.1", "known_error": "In our tests against HSE06 with spin–orbit coupling, r²SCAN's mean masses were 8% off for the electrons of 12 semiconductors and 13% off for the holes of nine, which were mostly too light."}, "notes": ["A carrier's mass is the harmonic mean over directions.", "The distance to the next band is the least at one k-point, among the states within 0.1 eV of the edge.", "Coordinates of k are in the reciprocal axes of the conventional cell.", "The remaining notes are on the crystal's structure and ground state.", "Nearly all the compounds of Fr from which the hull is built are copies of like elements' compounds, so a missing competing phase is likelier than usual.", "The gap in r²SCAN+rVV10 is typically 20 to 30% too narrow, by our tests."], "structure": {"cell": {"a": 12.937, "b": 9.263, "c": 6.813}, "sites": [["Fr", "8g", 0.1561, 0.1577, 0.25], ["Hf", "4c", 0, 0.5793, 0.25], ["S", "4c", 0, 0.8327, 0.25], ["S", "8e", 0.3695, 0, 0]], "relaxed_in": "r²SCAN+rVV10", "starting_structure": "a guess, made by putting other elements into another crystal's structure, with its cell estimated from like compounds, by learned potentials and a fit to DFT's volumes"}, "values": {"electron_mass_mₑ": 0.8, "electron_masses_by_direction_mₑ": {"along c": 0.29, "along a": 4.7, "along b": 22}, "electron_density_of_states_mass_mₑ": 2.2, "effective_density_of_conduction_states_at_300_K_per_cm3": 8.4e+19, "conduction_bottom_at": "zone-boundary point k = (1, 0, 0)", "distance_to_the_next_conduction_band_eV": 0.77, "hole_mass_mₑ": 0.77, "hole_masses_by_direction_mₑ": {"along c": 0.27, "along b": 4.4, "along a": 34}, "hole_density_of_states_mass_mₑ": 2.4, "effective_density_of_valence_states_at_300_K_per_cm3": 9.3e+19, "valence_top_at": "zone-boundary point k = (1, 0, 0)", "distance_to_the_next_valence_band_eV": 0.01}, "ground_state": {"method": "r²SCAN+rVV10", "program": "dft", "energy_above_hull_meV_per_atom": 0, "magnetic_order": "none"}, "run_times": {"this_property": ["r²SCAN+rVV10 single point with band energies, 5 runs (12 atoms, 24 k-points): from 17 s (bands at 32 k-points) to 79 s (bands at 320 k-points) on 16 vCPUs (Intel Xeon), summing to 4.4 min.", "BoltzTraP2, band interpolation and Boltzmann transport (12 atoms, 5 bands, 394 irreducible k-points): 4 s on 4 vCPUs (AMD EPYC).", "Together these used 71 vCPU-minutes."]}}